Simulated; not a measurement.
{"series": "Br in intermetallic compounds, at vacancies", "what_changes": "the host", "about": "These values are gathered from the members' own records, and the series may have further members that aren't given here. A pair of members is compared in the methods that have both. The methods disagree on it if two put it in opposite orders, each by more than any stated margin, and it's otherwise too close to tell if one is within that margin. Signs are counted likewise. A percentage is null where the mean size is within the margin. Agreement between methods doesn't show that they're right.", "quantities": [{"quantity": "the static solution energy from the guest's element, with the removed atom going to its own pure element, in eV", "methods_and_checks": ["The guest's element is taken as Br₂ gas, which is not its standard state. Calculated in VASP, in an ideal crystal, at r²SCAN's structures, which began from learned potentials' searches. The other methods are single points. We found no sound measurement for this sort of guest and host, so these values are unchecked."], "members": [{"member": "Al₃Sc (Al site)", "r²SCAN": 2.08, "r²SCAN+rVV10": 1.9, "PBEsol": 1.67, "RPBE": 2.13}, {"member": "Al₃Sc (Sc site)", "r²SCAN": 4.34, "r²SCAN+rVV10": 4.17, "PBEsol": 3.62, "RPBE": 3.98}, {"member": "TiAl (Al site)", "note": "Its own record lists a doubt.", "r²SCAN": 2.3, "r²SCAN+rVV10": 2.1, "PBEsol": 1.76, "RPBE": 2.44}, {"member": "TiAl (Ti site)", "note": "Its own record lists a doubt.", "r²SCAN": 2.32, "r²SCAN+rVV10": 2.11, "PBEsol": 1.67, "RPBE": 2.38}, {"member": "TiAl₃ (Al site)", "note": "Al has 2 kinds of site, and its lowest vacancy found is on the Wyckoff site 2b with or without the guest.", "r²SCAN": 1.98, "r²SCAN+rVV10": 1.77, "PBEsol": 1.45, "RPBE": 2.18}, {"member": "TiAl₃ (Ti site)", "note": "That vacancy isn't a plain one: with the guest a host atom takes another element's site.", "r²SCAN": 3.84, "r²SCAN+rVV10": 3.64, "PBEsol": 3.12, "RPBE": 3.78}, {"member": "CoAl (Al site)", "note": "Its own record lists a doubt.", "r²SCAN": 6.18, "r²SCAN+rVV10": 5.96, "PBEsol": 4.89, "RPBE": 5.52}, {"member": "CoAl (Co site)", "note": "Its own record lists a doubt.", "r²SCAN": 6.16, "r²SCAN+rVV10": 5.96, "PBEsol": 5.18, "RPBE": 5.66}, {"member": "NiAl (Al site)", "note": "That vacancy isn't a plain one: when alone a host atom takes another element's site. Its own record lists a doubt.", "r²SCAN": 4.58, "r²SCAN+rVV10": 4.38, "PBEsol": 3.76, "RPBE": 4.27}, {"member": "NiAl (Ni site)", "note": "Its own record lists a doubt.", "r²SCAN": 5.03, "r²SCAN+rVV10": 4.84, "PBEsol": 4.3, "RPBE": 4.78}, {"member": "Ni₂Al₃ (Al site)", "note": "In the lowest interstitial at least one of the host's atoms has left its own site, which may take a high barrier. The values assume that such an atom stays near, though it may go off altogether and leave the guest with a vacancy. Al has 2 kinds of site, and its lowest vacancy found is on the Wyckoff site 1a alone, and on the site 2d with the guest, so the binding energy includes that move. Its own record lists a doubt.", "r²SCAN": 3.24, "r²SCAN+rVV10": 3.05, "PBEsol": 2.65, "RPBE": 3.14}, {"member": "Ni₂Al₃ (Ni site)", "note": "In the lowest interstitial at least one of the host's atoms has left its own site, which may take a high barrier. The values assume that such an atom stays near, though it may go off altogether and leave the guest with a vacancy. Its own record lists a doubt.", "r²SCAN": 4.01, "r²SCAN+rVV10": 3.83, "PBEsol": 3.57, "RPBE": 3.89}, {"member": "Ni₃Al (Al site)", "note": "Its own record lists a doubt.", "r²SCAN": 4.33, "r²SCAN+rVV10": 4.13, "PBEsol": 3.73, "RPBE": 4.27}, {"member": "Ni₃Al (Ni site)", "note": "Its own record lists a doubt.", "r²SCAN": 2.87, "r²SCAN+rVV10": 2.68, "PBEsol": 2.28, "RPBE": 2.86}, {"member": "CuAl₂ (Al site)", "note": "Its own record lists a doubt.", "r²SCAN": 1.88, "r²SCAN+rVV10": 1.75, "PBEsol": 1.68, "RPBE": 1.92}, {"member": "CuAl₂ (Cu site)", "note": "That vacancy isn't a plain one: with the guest a host atom takes another element's site. Its own record lists a doubt.", "r²SCAN": 2.53, "r²SCAN+rVV10": 2.41, "PBEsol": 2.34, "RPBE": 2.41}, {"member": "NbAl₃ (Al site)", "note": "Al has 2 kinds of site, and its lowest vacancy found is on the Wyckoff site 2b alone, and on the site 4d with the guest, so the binding energy includes that move.", "r²SCAN": 3.75, "r²SCAN+rVV10": 3.55, "PBEsol": 3.03, "RPBE": 3.7}, {"member": "NbAl₃ (Nb site)", "r²SCAN": 4.47, "r²SCAN+rVV10": 4.29, "PBEsol": 3.64, "RPBE": 4.19}, {"member": "Mo₃Al (Al site)", "note": "Its own record lists a doubt.", "r²SCAN": 4.76, "r²SCAN+rVV10": 4.53, "PBEsol": 4.13, "RPBE": 4.87}, {"member": "Mo₃Al (Mo site)", "note": "Its own record lists a doubt.", "r²SCAN": 4.57, "r²SCAN+rVV10": 4.39, "PBEsol": 3.95, "RPBE": 4.57}, {"member": "RuAl (Al site)", "note": "That vacancy isn't a plain one: when alone a host atom takes another element's site. Its own record lists a doubt.", "r²SCAN": 4.31, "r²SCAN+rVV10": 4.08, "PBEsol": 3.65, "RPBE": 4.49}, {"member": "RuAl (Ru site)", "note": "Its own record lists a doubt.", "r²SCAN": 3.55, "r²SCAN+rVV10": 3.36, "PBEsol": 3.08, "RPBE": 3.65}, {"member": "Ru₂Al₃ (Al site)", "note": "Al has 2 kinds of site, and its lowest vacancy found is on the Wyckoff site 4e with or without the guest. Its own record lists a doubt.", "r²SCAN": 3.52, "r²SCAN+rVV10": 3.3, "PBEsol": 2.72, "RPBE": 3.51}, {"member": "Ru₂Al₃ (Ru site)", "note": "That vacancy isn't a plain one: with the guest a host atom takes another element's site. Its own record lists a doubt.", "r²SCAN": 4.44, "r²SCAN+rVV10": 4.21, "PBEsol": 3.6, "RPBE": 4.45}, {"member": "RhAl (Al site)", "note": "Its own record lists a doubt.", "r²SCAN": 5.78, "r²SCAN+rVV10": 5.62, "PBEsol": 4.9, "RPBE": 5.28}, {"member": "RhAl (Rh site)", "note": "Its own record lists a doubt.", "r²SCAN": 6.2, "r²SCAN+rVV10": 6.03, "PBEsol": 5.32, "RPBE": 5.78}, {"member": "OsAl (Al site)", "note": "That vacancy isn't a plain one: when alone a host atom takes another element's site. Its own record lists a doubt.", "r²SCAN": 5.62, "r²SCAN+rVV10": 5.37, "PBEsol": 4.62, "RPBE": 5.43}, {"member": "OsAl (Os site)", "note": "Its own record lists a doubt.", "r²SCAN": 3.73, "r²SCAN+rVV10": 3.54, "PBEsol": 3.19, "RPBE": 3.78}, {"member": "IrAl (Al site)", "note": "Its own record lists a doubt.", "r²SCAN": 7.13, "r²SCAN+rVV10": 6.94, "PBEsol": 5.96, "RPBE": 6.38}, {"member": "IrAl (Ir site)", "note": "Its own record lists a doubt.", "r²SCAN": 6.41, "r²SCAN+rVV10": 6.22, "PBEsol": 5.37, "RPBE": 5.86}, {"member": "PtAl₂ (Al site)", "note": "In the lowest interstitial at least one of the host's atoms has left its own site, which may take a high barrier. The values assume that such an atom stays near, though it may go off altogether and leave the guest with a vacancy. By the quicker settings, the guest in the undisturbed crystal lies about 3.3 eV higher, and would have a higher solution energy, a stronger binding to vacancies and perhaps a lower barrier, by up to that much. Its own record lists a doubt.", "r²SCAN": 2.57, "r²SCAN+rVV10": 2.41, "PBEsol": 2.16, "RPBE": 2.59}, {"member": "PtAl₂ (Pt site)", "note": "In the lowest interstitial at least one of the host's atoms has left its own site, which may take a high barrier. The values assume that such an atom stays near, though it may go off altogether and leave the guest with a vacancy. By the quicker settings, the guest in the undisturbed crystal lies about 3.3 eV higher, and would have a higher solution energy, a stronger binding to vacancies and perhaps a lower barrier, by up to that much. Its own record lists a doubt.", "r²SCAN": 2.54, "r²SCAN+rVV10": 2.39, "PBEsol": 2.25, "RPBE": 2.71}, {"member": "AuAl₂ (Al site)", "note": "In the lowest interstitial at least one of the host's atoms has left its own site, which may take a high barrier. The values assume that such an atom stays near, though it may go off altogether and leave the guest with a vacancy. By the quicker settings, the guest in the undisturbed crystal lies about 1.1 eV higher, and would have a higher solution energy, a stronger binding to vacancies and perhaps a lower barrier, by up to that much. Its own record lists a doubt.", "r²SCAN": 2.34, "r²SCAN+rVV10": 2.19, "PBEsol": 2.06, "RPBE": 2.4}, {"member": "AuAl₂ (Au site)", "note": "In the lowest interstitial at least one of the host's atoms has left its own site, which may take a high barrier. The values assume that such an atom stays near, though it may go off altogether and leave the guest with a vacancy. By the quicker settings, the guest in the undisturbed crystal lies about 1.1 eV higher, and would have a higher solution energy, a stronger binding to vacancies and perhaps a lower barrier, by up to that much. Its own record lists a doubt.", "r²SCAN": 2.79, "r²SCAN+rVV10": 2.63, "PBEsol": 2.75, "RPBE": 3.17}], "agreement": {"margin": 0.03, "all methods": {"on_each_member's_sign": {"agree": 34, "disagree": 0}, "on_each_pair's_order": {"agree": 518, "disagree": 22, "too_close_to_tell": 21}}, "r²SCAN+rVV10 against r²SCAN": {"on_each_member's_sign": {"agree": 34, "disagree": 0}, "on_each_pair's_order": {"agree": 546, "disagree": 0, "too_close_to_tell": 15}, "mean_difference": -0.189, "mean_absolute_difference_as_percent_of_the_mean_size": 4.7, "mean_absolute_difference_in_changes_between_members_as_percent_of_their_mean_size": 1.9}, "PBEsol against r²SCAN": {"on_each_member's_sign": {"agree": 34, "disagree": 0}, "on_each_pair's_order": {"agree": 527, "disagree": 10, "too_close_to_tell": 24}, "mean_difference": -0.65, "mean_absolute_difference_as_percent_of_the_mean_size": 16.2, "mean_absolute_difference_in_changes_between_members_as_percent_of_their_mean_size": 19.1}, "RPBE against r²SCAN": {"on_each_member's_sign": {"agree": 34, "disagree": 0}, "on_each_pair's_order": {"agree": 532, "disagree": 10, "too_close_to_tell": 19}, "mean_difference": -0.11, "mean_absolute_difference_as_percent_of_the_mean_size": 5.0, "mean_absolute_difference_in_changes_between_members_as_percent_of_their_mean_size": 17.6}}}, {"quantity": "the static binding energy of an interstitial guest to the vacancy, positive where they attract, in eV", "methods_and_checks": ["Calculated in VASP, in an ideal crystal, at r²SCAN's structures, which began from learned potentials' searches. The other methods are single points. We found no sound measurement for this sort of guest and host, so these values are unchecked."], "members": [{"member": "Al₃Sc (Al site)", "r²SCAN": 3.68, "r²SCAN+rVV10": 3.79, "PBEsol": 4.0, "RPBE": 3.43}, {"member": "Al₃Sc (Sc site)", "r²SCAN": 2.38, "r²SCAN+rVV10": 2.48, "PBEsol": 2.95, "RPBE": 2.39}, {"member": "TiAl (Al site)", "note": "Its own record lists a doubt.", "r²SCAN": 4.7, "r²SCAN+rVV10": 4.8, "PBEsol": 4.34, "RPBE": 4.23}, {"member": "TiAl (Ti site)", "note": "Its own record lists a doubt.", "r²SCAN": 3.69, "r²SCAN+rVV10": 3.79, "PBEsol": 3.52, "RPBE": 3.38}, {"member": "TiAl₃ (Al site)", "note": "Al has 2 kinds of site, and its lowest vacancy found is on the Wyckoff site 2b with or without the guest.", "r²SCAN": 5.22, "r²SCAN+rVV10": 5.34, "PBEsol": 5.36, "RPBE": 4.81}, {"member": "TiAl₃ (Ti site)", "note": "That vacancy isn't a plain one: with the guest a host atom takes another element's site.", "r²SCAN": 3.54, "r²SCAN+rVV10": 3.64, "PBEsol": 3.71, "RPBE": 3.32}, {"member": "CoAl (Al site)", "note": "Its own record lists a doubt.", "r²SCAN": 7.58, "r²SCAN+rVV10": 7.75, "PBEsol": 7.53, "RPBE": 6.76}, {"member": "CoAl (Co site)", "note": "Its own record lists a doubt.", "r²SCAN": 5.39, "r²SCAN+rVV10": 5.51, "PBEsol": 5.15, "RPBE": 4.75}, {"member": "NiAl (Al site)", "note": "That vacancy isn't a plain one: when alone a host atom takes another element's site. Its own record lists a doubt.", "r²SCAN": 5.56, "r²SCAN+rVV10": 5.67, "PBEsol": 5.44, "RPBE": 5.05}, {"member": "NiAl (Ni site)", "note": "Its own record lists a doubt.", "r²SCAN": 3.91, "r²SCAN+rVV10": 4.01, "PBEsol": 3.83, "RPBE": 3.55}, {"member": "Ni₂Al₃ (Al site)", "note": "In the lowest interstitial at least one of the host's atoms has left its own site, which may take a high barrier. The values assume that such an atom stays near, though it may go off altogether and leave the guest with a vacancy. Al has 2 kinds of site, and its lowest vacancy found is on the Wyckoff site 1a alone, and on the site 2d with the guest, so the binding energy includes that move. Its own record lists a doubt.", "r²SCAN": 3.35, "r²SCAN+rVV10": 3.4, "PBEsol": 3.35, "RPBE": 2.88}, {"member": "Ni₂Al₃ (Ni site)", "note": "In the lowest interstitial at least one of the host's atoms has left its own site, which may take a high barrier. The values assume that such an atom stays near, though it may go off altogether and leave the guest with a vacancy. Its own record lists a doubt.", "r²SCAN": 1.51, "r²SCAN+rVV10": 1.49, "PBEsol": 1.34, "RPBE": 1.31}, {"member": "Ni₃Al (Al site)", "note": "Its own record lists a doubt.", "r²SCAN": 5.33, "r²SCAN+rVV10": 5.53, "PBEsol": 5.34, "RPBE": 4.78}, {"member": "Ni₃Al (Ni site)", "note": "Its own record lists a doubt.", "r²SCAN": 4.62, "r²SCAN+rVV10": 4.79, "PBEsol": 4.53, "RPBE": 4.17}, {"member": "CuAl₂ (Al site)", "note": "Its own record lists a doubt.", "r²SCAN+rVV10": 2.1, "PBEsol": 2.15, "RPBE": 1.86}, {"member": "CuAl₂ (Cu site)", "note": "That vacancy isn't a plain one: with the guest a host atom takes another element's site. Its own record lists a doubt.", "PBEsol": 1.13, "RPBE": 1.07}, {"member": "NbAl₃ (Al site)", "note": "Al has 2 kinds of site, and its lowest vacancy found is on the Wyckoff site 2b alone, and on the site 4d with the guest, so the binding energy includes that move.", "r²SCAN": 6.01, "r²SCAN+rVV10": 6.12, "PBEsol": 5.95, "RPBE": 5.51}, {"member": "NbAl₃ (Nb site)", "r²SCAN": 5.64, "r²SCAN+rVV10": 5.71, "PBEsol": 5.53, "RPBE": 5.31}, {"member": "Mo₃Al (Al site)", "note": "Its own record lists a doubt.", "r²SCAN": 7.8, "r²SCAN+rVV10": 8.0, "PBEsol": 7.86, "RPBE": 7.23}, {"member": "Mo₃Al (Mo site)", "note": "Its own record lists a doubt.", "r²SCAN": 7.55, "r²SCAN+rVV10": 7.74, "PBEsol": 7.64, "RPBE": 7.07}, {"member": "RuAl (Al site)", "note": "That vacancy isn't a plain one: when alone a host atom takes another element's site. Its own record lists a doubt.", "r²SCAN": 6.5, "r²SCAN+rVV10": 6.73, "PBEsol": 6.73, "RPBE": 6.04}, {"member": "RuAl (Ru site)", "note": "Its own record lists a doubt.", "r²SCAN": 5.2, "r²SCAN+rVV10": 5.37, "PBEsol": 5.26, "RPBE": 4.94}, {"member": "Ru₂Al₃ (Al site)", "note": "Al has 2 kinds of site, and its lowest vacancy found is on the Wyckoff site 4e with or without the guest. Its own record lists a doubt.", "r²SCAN": 6.04, "r²SCAN+rVV10": 6.2, "PBEsol": 6.13, "RPBE": 5.58}, {"member": "Ru₂Al₃ (Ru site)", "note": "That vacancy isn't a plain one: with the guest a host atom takes another element's site. Its own record lists a doubt.", "r²SCAN": 4.5, "r²SCAN+rVV10": 4.65, "PBEsol": 4.51, "RPBE": 4.08}, {"member": "RhAl (Al site)", "note": "Its own record lists a doubt.", "r²SCAN": 5.74, "r²SCAN+rVV10": 5.95, "PBEsol": 5.99, "RPBE": 5.33}, {"member": "RhAl (Rh site)", "note": "Its own record lists a doubt.", "r²SCAN": 5.24, "r²SCAN+rVV10": 5.43, "PBEsol": 5.32, "RPBE": 4.82}, {"member": "OsAl (Al site)", "note": "That vacancy isn't a plain one: when alone a host atom takes another element's site. Its own record lists a doubt.", "r²SCAN": 5.9, "r²SCAN+rVV10": 6.09, "PBEsol": 6.22, "RPBE": 5.63}, {"member": "OsAl (Os site)", "note": "Its own record lists a doubt.", "r²SCAN": 6.12, "r²SCAN+rVV10": 6.25, "PBEsol": 6.01, "RPBE": 5.71}, {"member": "IrAl (Al site)", "note": "Its own record lists a doubt.", "r²SCAN": 5.4, "r²SCAN+rVV10": 5.56, "PBEsol": 5.71, "RPBE": 5.09}, {"member": "IrAl (Ir site)", "note": "Its own record lists a doubt.", "r²SCAN": 5.38, "r²SCAN+rVV10": 5.52, "PBEsol": 5.4, "RPBE": 4.92}, {"member": "PtAl₂ (Al site)", "note": "In the lowest interstitial at least one of the host's atoms has left its own site, which may take a high barrier. The values assume that such an atom stays near, though it may go off altogether and leave the guest with a vacancy. By the quicker settings, the guest in the undisturbed crystal lies about 3.3 eV higher, and would have a higher solution energy, a stronger binding to vacancies and perhaps a lower barrier, by up to that much. Its own record lists a doubt.", "r²SCAN": 0.95, "r²SCAN+rVV10": 1.0, "PBEsol": 1.12, "RPBE": 0.94}, {"member": "PtAl₂ (Pt site)", "note": "In the lowest interstitial at least one of the host's atoms has left its own site, which may take a high barrier. The values assume that such an atom stays near, though it may go off altogether and leave the guest with a vacancy. By the quicker settings, the guest in the undisturbed crystal lies about 3.3 eV higher, and would have a higher solution energy, a stronger binding to vacancies and perhaps a lower barrier, by up to that much. Its own record lists a doubt.", "r²SCAN": 2.44, "r²SCAN+rVV10": 2.38, "PBEsol": 2.11, "RPBE": 2.27}, {"member": "AuAl₂ (Al site)", "note": "In the lowest interstitial at least one of the host's atoms has left its own site, which may take a high barrier. The values assume that such an atom stays near, though it may go off altogether and leave the guest with a vacancy. By the quicker settings, the guest in the undisturbed crystal lies about 1.1 eV higher, and would have a higher solution energy, a stronger binding to vacancies and perhaps a lower barrier, by up to that much. Its own record lists a doubt.", "r²SCAN": 2.54, "r²SCAN+rVV10": 2.63, "PBEsol": 2.66, "RPBE": 2.27}, {"member": "AuAl₂ (Au site)", "note": "In the lowest interstitial at least one of the host's atoms has left its own site, which may take a high barrier. The values assume that such an atom stays near, though it may go off altogether and leave the guest with a vacancy. By the quicker settings, the guest in the undisturbed crystal lies about 1.1 eV higher, and would have a higher solution energy, a stronger binding to vacancies and perhaps a lower barrier, by up to that much. Its own record lists a doubt.", "r²SCAN": 3.26, "r²SCAN+rVV10": 3.24, "PBEsol": 2.87, "RPBE": 2.63}]}]}